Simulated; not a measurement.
{"series": "Adsorption of compounds of B on Si(100)-(2×1), with one Cl on each dimer atom", "what_changes": "the ligands", "about": "These values are gathered from the members' own records, and the series may have further members that aren't given here. A pair of members is compared in the methods that have both. The methods disagree on it if two put it in opposite orders, each by more than any stated margin, and it's otherwise too close to tell if one is within that margin. Signs are counted likewise. A percentage is null where the mean size is within the margin. Agreement between methods doesn't show that they're right.", "quantities": [{"quantity": "adsorption energy, in eV", "methods_and_checks": ["Plane-wave PAW DFT, with one adsorbate in a periodic slab's cell. A learned potential proposed the poses, r²SCAN+rVV10 relaxed the best, and the other functionals took its lowest structure, which they relaxed again on metals and left as it was elsewhere, so another form may be lower in them. Each value is for the lowest structure found in which the adsorbate stays whole, counted from the clean slab and the free adsorbate, and is negative for binding. A member that reacted in every start, or in effect in its lowest structure, is missing. Reactions weren't searched for and no barrier was calculated, so a member with no remark on a lower product may be only metastable too. Members can also differ in their cell, as each one's coverage shows, and unlike surfaces in their slab's thickness and in how fully they're ended."], "members": [{"member": "BH3", "note": "0.8 per nm²; B bonded to the surface's Cl at 2.13 Å; counted from the monomer, though its vapour can be largely dimers; the search also met a lower product of a reaction, at -0.53 eV in r²SCAN+rVV10; its class is unchecked against measurements", "r²SCAN+rVV10": -0.34, "rev-vdW-DF2": -0.32, "RPBE-D3": -0.15, "HSE06-D3": -0.35, "ωB97M-V": -0.33}, {"member": "BF3", "note": "0.8 per nm²; no bond to the surface; its class is unchecked against measurements", "r²SCAN+rVV10": -0.19, "rev-vdW-DF2": -0.13, "RPBE-D3": -0.11, "HSE06-D3": -0.14, "ωB97M-V": -0.17}, {"member": "BCl3", "note": "0.8 per nm²; no bond to the surface; its class is unchecked against measurements", "r²SCAN+rVV10": -0.25, "rev-vdW-DF2": -0.23, "RPBE-D3": -0.22, "HSE06-D3": -0.3, "ωB97M-V": -0.29}, {"member": "BMe3", "note": "0.8 per nm²; no bond to the surface; its class is unchecked against measurements", "r²SCAN+rVV10": -0.28, "rev-vdW-DF2": -0.25, "RPBE-D3": -0.25, "HSE06-D3": -0.29, "ωB97M-V": -0.31}], "agreement": {"margin": 0.05, "all methods": {"on_each_member's_sign": {"agree": 4, "disagree": 0}, "on_each_pair's_order": {"agree": 2, "disagree": 2, "too_close_to_tell": 2}}, "rev-vdW-DF2 against r²SCAN+rVV10": {"on_each_member's_sign": {"agree": 4, "disagree": 0}, "on_each_pair's_order": {"agree": 5, "disagree": 0, "too_close_to_tell": 1}, "mean_difference": 0.0325, "mean_absolute_difference_as_percent_of_the_mean_size": 12.3, "mean_absolute_difference_in_changes_between_members_as_percent_of_their_mean_size": 27.1}, "RPBE-D3 against r²SCAN+rVV10": {"on_each_member's_sign": {"agree": 4, "disagree": 0}, "on_each_pair's_order": {"agree": 2, "disagree": 2, "too_close_to_tell": 2}, "mean_difference": 0.0825, "mean_absolute_difference_as_percent_of_the_mean_size": 31.1, "mean_absolute_difference_in_changes_between_members_as_percent_of_their_mean_size": 110.4}, "HSE06-D3 against r²SCAN+rVV10": {"on_each_member's_sign": {"agree": 4, "disagree": 0}, "on_each_pair's_order": {"agree": 4, "disagree": 0, "too_close_to_tell": 2}, "mean_difference": -0.005, "mean_absolute_difference_as_percent_of_the_mean_size": 11.3, "mean_absolute_difference_in_changes_between_members_as_percent_of_their_mean_size": 62.5}, "ωB97M-V against r²SCAN+rVV10": {"on_each_member's_sign": {"agree": 4, "disagree": 0}, "on_each_pair's_order": {"agree": 3, "disagree": 0, "too_close_to_tell": 3}, "mean_difference": -0.01, "mean_absolute_difference_as_percent_of_the_mean_size": 9.4, "mean_absolute_difference_in_changes_between_members_as_percent_of_their_mean_size": 45.8}}}]}